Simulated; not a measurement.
{"material": "F-43m SiGe(110) on R-3m Bi₂Te₃(0001)", "family": "junctions of semiconductors and insulators", "design": {"substrate": "Bi2Te3", "film": "SiGe", "fit": 1}, "method": "One abrupt interface between two stoichiometric slabs in vacuum, at 0 K, with the film strained to the substrate. Indices are on the axes of each space group's standard setting. Each crystal was relaxed beforehand in r²SCAN+rVV10 in VASP. The learned potential PET-MAD ranked its faces and endings, and with D3 chose the arrangement, and but for magnetic metals and some other magnets set the film's thinning and inner displacements and each slab's far face, which DFT holds as they are. r²SCAN+rVV10 in our DFT code (PAW, 480 eV, dipole correction) relaxed up to 6 Å on each side of the interface, and the same atoms of each slab alone, for up to three pairs of endings. The values are those of the pair with the highest work of separation less the cost of its two cuts, which is the potential's. Band edges are those of the unstrained bulk crystals in HSE06, plus any spin–orbit shift, lined up by the atoms' potentials in each slab's middle, and followed to the interface along any field there. The spin–orbit shifts of Bi₂Te₃ are HSE06's own, on that build. They're how far the whole zone's edges move, against the mean potential, when the coupling is turned on. The spin–orbit shifts of SiGe are from r²SCAN in VASP. A bare slab's levels follow its field only until a band edge reaches the Fermi level, but the dipole follows it all the way, as the joined cell's levels do.", "check_against_measurements": {"summary": "The valence offsets were compared with published measurements on 103 pairs, whatever face was measured, and the conduction offsets on 40, many of them derived from measured gaps. They were 0.91 and 0.93 eV off (root mean square). Half of the valence offsets were within 0.38 eV, but 19 missed by over 1 eV, and the worst by 3.9 eV. Sorted afterwards, those with a face that is said to be made neutral by a partly filled plane, or with a warning of a field, did no better than predicting no change, and those with a gap of over 6 eV were about 1.2 eV off. The work and the dipole are unchecked. About a fifth of the library was added after this comparison: most of its magnets, ordered alloys and semimetals, every crystal of over 24 atoms, and those with Pr, Nd or a noble gas.", "properties": {"valence offset": {"bar": "missed, with a mean error in a change of 0.92 eV, against a bar of 0.35 and 1.76 for predicting no change", "least_change_taken_as_resolved": "0.95 eV"}, "conduction offset": {"bar": "missed, with a mean error in a change of 0.70 eV, against a bar of 0.35 and 1.42 for predicting no change", "least_change_taken_as_resolved": "0.95 eV"}}}, "known_limit": "Our DFT code often warns that a k-mesh, which is shifted off Γ, lacks the crystal's symmetry. For 107 bulk crystals with that warning, the HSE06 gaps were within 0.1 eV of VASP's. Its effect on the slabs is untested.", "warnings": ["Nothing tests how far the two crystals would react in time, or whether this interface could be grown. Other faces, endings or oxygen contents can give very different values."], "caution": "Some of these results are doubtful; see the notes after them.", "substrate": {"formula": "Bi2Te3", "space_group": "R-3m", "lattice_lengths_A": [4.393, 4.393, 31.582], "face": "(0001)", "cells_in_the_ending": 1, "outer_planes_before_relaxing": "Te, Bi at 1.7 Å", "on_the_relaxed_bare_face": "each element's outermost atom lies at a depth of 0.0 Å for Te and 1.7 Å for Bi", "hse06_gap_eV": 0.08, "r2scan_rvv10_gap_without_spin_orbit_coupling_eV": 0.72, "spin_orbit_coupling_included": true, "bare_ionisation_energy_eV": 5.3, "bare_electron_affinity_eV": 5.22}, "film": {"formula": "SiGe", "space_group": "F-43m", "lattice_lengths_A": [5.53, 5.53, 5.53], "face": "(110)", "cells_in_the_ending": 1, "outer_planes_before_relaxing": "SiGe, SiGe at 2.0 Å", "on_the_relaxed_bare_face": "each element's outermost atom lies at a depth of 0.0 Å for Ge and 0.8 Å for Si", "note": "The lattice lengths are the unstrained crystal's, and the bare levels the strained film's.", "hse06_gap_eV": 1.01, "r2scan_rvv10_gap_without_spin_orbit_coupling_eV": 0.72, "spin_orbit_coupling_included": true, "bare_ionisation_energy_eV": 5.14, "bare_electron_affinity_eV": 4.13}, "fit": "4 cells of SiGe(110) on 5 of Bi₂Te₃(0001), with [1-10] along [10-10], in 83.6 Å² and 179 atoms; the film is strained by −0.7% and −2.7% in the plane and +1.0% along its normal", "values": {"valence_offset_eV": null, "conduction_offset_eV": null, "work_of_separation_J_per_m2": 0.61, "shortest_distance_across_A": 2.59, "interface_dipole_eV": null, "alignment": null}, "standard_errors": {}, "definitions": {"valence_offset_eV": "The film's valence edge less the substrate's.", "conduction_offset_eV": "The film's conduction edge less the substrate's.", "work_of_separation_J_per_m2": "The energy to part the interface into two relaxed slabs, with the film still strained.", "shortest_distance_across_A": "The shortest distance between an atom of the substrate and one of the film.", "interface_dipole_eV": "How far joining raises the film's levels against the substrate's, from where a common vacuum level puts them."}, "search": ["the learned potential PET-MAD, with D3's dispersion, relaxed 32 placings, and has a work of separation of 0.60 J/m² for this one", "Bi₂Te₃ ends, before relaxing and in one cell of its face, in Te, Bi at 1.7 Å", "SiGe ends, before relaxing and in one cell of its face, in SiGe, SiGe at 2.0 Å", "the far face of SiGe, away from the interface, is capped with hydrogen, which the count of atoms includes"], "other_endings": [], "bonding": "shortest distance across 2.59 Å (Si–Te, the film's atom first); contacts within 1.17 times their covalent radii and 0.7 Å of both atoms' shortest: Si–Te 4.8 per nm² at 2.59–2.68 Å, Ge–Bi 1.2 per nm² at 2.78 Å, Ge–Te 1.2 per nm² at 2.79 Å", "structure": {"cell_A": [[0.0, 7.609, 0.0], [-10.983, -3.805, 0.0], [0.0, 0.0, 67.2]], "symbols": "Te Bi Te Bi Te Te Bi Te Bi Te Te Bi Te Bi Te Te Bi Te Bi Te Te Bi Te Bi Te Te Bi Te Bi Te Te Bi Te Bi Te Te Bi Te Bi Te Te Bi Te Bi Te Te Bi Te Bi Te Te Bi Te Bi Te Te Bi Te Bi Te Te Bi Te Bi Te Te Bi Te Bi Te Te Bi Te Bi Te Ge Si Ge Si Ge Si Ge Si Ge Si Ge Si Ge Si Ge Si Ge Si Ge Si Ge Si Ge Si H H Ge Si Ge Si Ge Si Ge Si Ge Si Ge Si Ge Si Ge Si Ge Si Ge Si Ge Si Ge Si H H Ge Si Ge Si Ge Si Ge Si Ge Si Ge Si Ge Si Ge Si Ge Si Ge Si Ge Si Ge Si H H Ge Si Ge Si Ge Si Ge Si Ge Si Ge Si Ge Si Ge Si Ge Si Ge Si Ge Si Ge Si H H", "substrate_atoms": 75, "positions_from_the_learned_potential_A": [[-8.78, 0.0, 6.59], [-6.58, 1.27, 8.3], [-8.78, 2.54, 10.36], [-8.79, 0.0, 12.4], [-6.59, 1.27, 14.11], [-8.79, 2.54, 17.13], [-6.59, 3.8, 18.85], [-6.59, 1.27, 20.88], [-8.79, 2.54, 22.92], [-6.59, 3.8, 24.64], [-6.59, 1.27, 27.65], [-8.79, 2.54, 29.37], [-8.75, 0.03, 31.33], [-6.9, 0.4, 34.99], [-9.04, 2.83, 35.01], [-4.39, 0.0, 6.59], [-2.19, 1.27, 8.3], [-4.39, 2.54, 10.36], [-4.39, 0.0, 12.4], [-2.2, 1.27, 14.11], [-4.39, 2.54, 17.13], [-2.2, 3.8, 18.85], [-2.2, 1.27, 20.88], [-4.39, 2.54, 22.92], [-2.2, 3.8, 24.64], [-2.2, 1.27, 27.65], [-4.39, 2.54, 29.37], [-4.4, 0.01, 31.58], [-2.19, 1.15, 33.27], [-4.3, 2.37, 35.2], [-6.58, 3.81, 6.59], [-4.39, 5.08, 8.3], [-6.59, -1.26, 10.36], [-6.59, 3.8, 12.4], [-4.39, 5.07, 14.11], [-6.59, -1.27, 17.13], [-4.39, -0.0, 18.85], [-4.39, 5.07, 20.88], [-6.59, -1.27, 22.92], [-4.39, -0.0, 24.64], [-4.39, 5.07, 27.65], [-6.59, -1.27, 29.37], [-6.64, 3.82, 31.42], [-4.33, 4.93, 33.29], [-5.54, 5.62, 36.22], [-10.98, -3.8, 6.59], [-8.78, -2.53, 8.3], [-10.98, -1.26, 10.36], [-10.98, -3.8, 12.4], [-8.79, -2.54, 14.11], [-10.98, -1.27, 17.13], [-8.79, -0.0, 18.85], [-8.79, -2.54, 20.88], [-10.98, -1.27, 22.92], [-8.79, -0.0, 24.64], [-8.79, -2.54, 27.65], [-0.0, 2.54, 29.37], [-10.98, 3.74, 31.41], [-8.62, -2.0, 33.62], [-10.79, -1.09, 35.59], [-2.19, 3.81, 6.59], [-10.98, 1.27, 8.3], [-2.19, 6.34, 10.36], [-2.2, 3.8, 12.4], [-0.0, 5.07, 14.11], [-2.2, 6.34, 17.13], [-0.0, 7.61, 18.85], [-0.0, 5.07, 20.88], [-2.2, 6.34, 22.92], [-0.0, 7.61, 24.64], [-10.98, 1.27, 27.65], [-2.2, 6.34, 29.37], [-2.22, 3.83, 31.34], [-10.97, 1.24, 33.29], [-2.09, 6.32, 34.94], [-4.98, -1.17, 59.38], [-6.35, 4.53, 59.39], [-7.7, 0.73, 57.43], [-3.62, -1.18, 57.43], [-4.96, -1.18, 55.45], [-6.36, 0.72, 55.46], [-7.7, 0.72, 53.48], [-3.61, -1.18, 53.48], [-4.96, -1.18, 51.51], [-6.36, 0.72, 51.51], [-2.21, 0.72, 49.53], [-3.61, -1.18, 49.53], [-4.96, -1.18, 47.56], [-6.36, 0.72, 47.56], [-7.7, 0.72, 45.58], [-3.61, -1.18, 45.58], [-4.96, -1.18, 43.61], [-6.36, 0.72, 43.61], [-7.71, 0.72, 41.61], [-3.58, -1.16, 41.7], [-4.98, -1.19, 39.82], [-6.36, 0.7, 39.61], [-7.71, 0.73, 37.61], [-3.6, 6.3, 37.92], [-4.06, -1.17, 60.61], [-7.25, 4.54, 60.58], [-10.47, 2.63, 59.38], [-0.86, 4.53, 59.39], [-2.21, 0.73, 57.43], [-9.11, 2.63, 57.43], [-10.45, 2.63, 55.45], [-0.87, 0.72, 55.46], [-2.21, 0.72, 53.48], [-9.11, 2.62, 53.48], [-10.45, 2.62, 51.51], [-0.87, 0.72, 51.51], [-7.7, 4.53, 49.53], [-9.11, 2.62, 49.53], [-10.45, 2.62, 47.56], [-0.87, 0.72, 47.56], [-2.21, 0.72, 45.58], [-9.11, 2.62, 45.58], [-10.45, 2.62, 43.61], [-0.87, 0.72, 43.61], [-2.2, 0.74, 41.64], [-9.14, 2.6, 41.59], [-10.44, 2.65, 39.55], [-0.94, 0.69, 39.62], [-2.12, 0.56, 37.54], [-8.92, 2.74, 37.58], [-9.55, 2.63, 60.61], [-1.76, 4.54, 60.58], [-4.98, 2.63, 59.38], [-6.35, 0.73, 59.39], [-7.7, 4.53, 57.43], [-3.62, 2.63, 57.43], [-4.96, 2.63, 55.45], [-6.36, 4.53, 55.46], [-7.7, 4.53, 53.48], [-3.61, 2.62, 53.48], [-4.96, 2.62, 51.51], [-6.36, 4.53, 51.51], [-2.21, 4.53, 49.53], [-3.61, 2.62, 49.53], [-4.96, 2.62, 47.56], [-6.36, 4.53, 47.56], [-7.7, 4.53, 45.58], [-3.61, 2.62, 45.58], [-4.96, 2.62, 43.61], [-6.36, 4.53, 43.61], [-7.75, 4.5, 41.68], [-3.64, 2.63, 41.58], [-4.96, 2.61, 39.54], [-6.36, 4.52, 39.77], [-7.65, 4.75, 37.79], [-3.41, 2.54, 37.63], [-4.06, 2.63, 60.61], [-7.25, 0.73, 60.58], [-10.47, -1.17, 59.38], [-0.86, 0.73, 59.39], [-2.21, 4.53, 57.43], [-9.11, -1.18, 57.43], [-10.45, -1.18, 55.45], [-0.87, 4.53, 55.46], [-2.21, 4.53, 53.48], [-9.11, -1.18, 53.48], [-10.45, -1.18, 51.51], [-0.87, 4.53, 51.51], [-7.7, 0.72, 49.53], [-9.11, -1.18, 49.53], [-10.45, -1.18, 47.56], [-0.87, 4.53, 47.56], [-2.21, 4.53, 45.58], [-9.11, -1.18, 45.58], [-10.45, -1.18, 43.61], [-0.87, 4.53, 43.61], [-2.2, 4.53, 41.63], [-9.12, -1.18, 41.62], [-10.53, -1.2, 39.68], [-0.89, 4.55, 39.61], [-2.07, 4.49, 37.55], [-9.23, -1.07, 37.68], [-9.55, -1.17, 60.61], [-1.76, 0.73, 60.58]], "relaxed_positions_A": [[-8.78, 0.0, 6.59], [-6.58, 1.27, 8.3], [-8.78, 2.54, 10.36], [-8.79, 0.0, 12.4], [-6.59, 1.27, 14.11], [-8.79, 2.54, 17.13], [-6.59, 3.8, 18.85], [-6.59, 1.27, 20.88], [-8.79, 2.54, 22.92], [-6.59, 3.8, 24.64], [-6.59, 1.27, 27.65], [-8.79, 2.54, 29.37], [-8.74, 0.04, 31.34], [-6.88, 0.38, 34.99], [-9.02, 2.86, 35.04], [-4.39, 0.0, 6.59], [-2.19, 1.27, 8.3], [-4.39, 2.54, 10.36], [-4.39, 0.0, 12.4], [-2.2, 1.27, 14.11], [-4.39, 2.54, 17.13], [-2.2, 3.8, 18.85], [-2.2, 1.27, 20.88], [-4.39, 2.54, 22.92], [-2.2, 3.8, 24.64], [-2.2, 1.27, 27.65], [-4.39, 2.54, 29.37], [-4.43, 0.0, 31.62], [-2.25, 1.06, 33.32], [-4.3, 2.38, 35.23], [-6.58, 3.81, 6.59], [-4.39, 5.08, 8.3], [-6.59, -1.26, 10.36], [-6.59, 3.8, 12.4], [-4.39, 5.07, 14.11], [-6.59, -1.27, 17.13], [-4.39, 0.0, 18.85], [-4.39, 5.07, 20.88], [-6.59, -1.27, 22.92], [-4.39, 0.0, 24.64], [-4.39, 5.07, 27.65], [-6.59, -1.27, 29.37], [-6.62, 3.81, 31.36], [-4.32, 4.86, 33.27], [-5.57, 5.6, 36.23], [-10.98, -3.8, 6.59], [-8.78, -2.53, 8.3], [-10.98, -1.26, 10.36], [-10.98, -3.8, 12.4], [-8.79, -2.54, 14.11], [-10.98, -1.27, 17.13], [-8.79, 0.0, 18.85], [-8.79, -2.54, 20.88], [-10.98, -1.27, 22.92], [-8.79, 0.0, 24.64], [-8.79, -2.54, 27.65], [0.0, 2.54, 29.37], [-10.96, 3.78, 31.39], [-8.65, -1.96, 33.66], [-10.82, -1.06, 35.58], [-2.19, 3.81, 6.59], [-10.98, 1.27, 8.3], [-2.19, 6.34, 10.36], [-2.2, 3.8, 12.4], [0.0, 5.07, 14.11], [-2.2, 6.34, 17.13], [0.0, 7.61, 18.85], [0.0, 5.07, 20.88], [-2.2, 6.34, 22.92], [0.0, 7.61, 24.64], [-10.98, 1.27, 27.65], [-2.2, 6.34, 29.37], [-2.21, 3.79, 31.4], [-10.93, 1.3, 33.29], [-2.13, 6.22, 34.95], [-4.99, -1.18, 59.37], [-6.37, 4.53, 59.39], [-7.71, 0.72, 57.43], [-3.63, -1.18, 57.43], [-4.97, -1.18, 55.45], [-6.37, 0.72, 55.45], [-7.72, 0.72, 53.48], [-3.63, -1.18, 53.48], [-4.97, -1.18, 51.51], [-6.37, 0.72, 51.51], [-2.23, 0.72, 49.53], [-3.63, -1.18, 49.53], [-4.97, -1.18, 47.56], [-6.37, 0.72, 47.56], [-7.72, 0.72, 45.58], [-3.63, -1.18, 45.58], [-4.97, -1.18, 43.61], [-6.37, 0.72, 43.61], [-7.72, 0.71, 41.61], [-3.58, -1.17, 41.71], [-4.94, -1.2, 39.79], [-6.35, 0.68, 39.63], [-7.7, 0.73, 37.63], [-3.57, 6.27, 37.88], [-4.07, -1.18, 60.61], [-7.27, 4.53, 60.58], [-10.48, 2.63, 59.37], [-0.88, 4.53, 59.39], [-2.22, 0.72, 57.43], [-9.12, 2.62, 57.43], [-10.46, 2.62, 55.45], [-0.88, 0.72, 55.45], [-2.23, 0.72, 53.48], [-9.12, 2.62, 53.48], [-10.46, 2.62, 51.51], [-0.88, 0.72, 51.51], [-7.72, 4.52, 49.53], [-9.12, 2.62, 49.53], [-10.46, 2.62, 47.56], [-0.88, 0.72, 47.56], [-2.23, 0.72, 45.58], [-9.12, 2.62, 45.58], [-10.46, 2.62, 43.61], [-0.88, 0.72, 43.61], [-2.22, 0.74, 41.65], [-9.14, 2.6, 41.6], [-10.46, 2.67, 39.59], [-0.98, 0.69, 39.61], [-2.09, 0.55, 37.49], [-8.94, 2.73, 37.62], [-9.57, 2.63, 60.61], [-1.78, 4.53, 60.58], [-4.99, 2.63, 59.37], [-6.37, 0.72, 59.39], [-7.71, 4.53, 57.43], [-3.63, 2.62, 57.43], [-4.97, 2.62, 55.45], [-6.37, 4.52, 55.45], [-7.72, 4.52, 53.48], [-3.63, 2.62, 53.48], [-4.97, 2.62, 51.51], [-6.37, 4.52, 51.51], [-2.23, 4.52, 49.53], [-3.63, 2.62, 49.53], [-4.97, 2.62, 47.56], [-6.37, 4.52, 47.56], [-7.72, 4.52, 45.58], [-3.63, 2.62, 45.58], [-4.97, 2.62, 43.61], [-6.37, 4.52, 43.61], [-7.75, 4.5, 41.68], [-3.64, 2.63, 41.58], [-4.96, 2.61, 39.53], [-6.35, 4.53, 39.78], [-7.7, 4.76, 37.83], [-3.36, 2.54, 37.7], [-4.07, 2.63, 60.61], [-7.27, 0.73, 60.58], [-10.48, -1.18, 59.37], [-0.88, 0.72, 59.39], [-2.22, 4.53, 57.43], [-9.12, -1.18, 57.43], [-10.46, -1.18, 55.45], [-0.88, 4.52, 55.45], [-2.23, 4.52, 53.48], [-9.12, -1.18, 53.48], [-10.46, -1.18, 51.51], [-0.88, 4.52, 51.51], [-7.72, 0.72, 49.53], [-9.12, -1.18, 49.53], [-10.46, -1.18, 47.56], [-0.88, 4.52, 47.56], [-2.23, 4.52, 45.58], [-9.12, -1.18, 45.58], [-10.46, -1.18, 43.61], [-0.88, 4.52, 43.61], [-2.2, 4.53, 41.63], [-9.13, -1.19, 41.62], [-10.55, -1.21, 39.69], [-0.89, 4.55, 39.62], [-2.02, 4.47, 37.53], [-9.26, -1.04, 37.69], [-9.57, -1.18, 60.61], [-1.78, 0.73, 60.58]], "largest_force_eV_per_A": 0.015}, "notes_on_the_results": {"warnings": ["Spin–orbit coupling may close or invert Bi₂Te₃'s gap, so its edges may be out by a few tenths of an eV.", "Alone, the slab of SiGe has states deep in its gap, as a face that isn't fully reconstructed does. Its bare levels, the dipole and the work may therefore be far from a real surface's, and so may the line-up where the crystals hardly bond.", "The joined cell has rearranged, moving an atom of Bi in Bi₂Te₃ by 1.8 Å, and another search could end elsewhere.", "The crystals have begun to react or mix, and the values include that. These atoms have lost at least half of their shortest bonds to their own crystal, and are bonded to the other: 1 Bi of Bi₂Te₃ (from Te to Ge).", "The comparison with measurements had no search of the whole zone, and took every spin–orbit shift from r²SCAN, so it doesn't test how the edges of Bi₂Te₃ are found here."], "why_null": "Values of valence_offset_eV, conduction_offset_eV, alignment and interface_dipole_eV that aren't known to be sound are left out."}, "run_times": ["structure search with the learned potential PET-MAD and D3 (179 atoms): 468 s on 16 vCPUs (AMD EPYC).", "r²SCAN+rVV10 potentials and edges of a bulk crystal in our DFT code, 2 runs (2 to 5 atoms): 3 to 7 s each on 16 vCPUs (AMD EPYC).", "HSE06 band edges of a bulk crystal in our DFT code, 2 runs (2 to 5 atoms): 4 to 10 s each on 16 vCPUs (AMD EPYC).", "r²SCAN+rVV10 relaxation of a slab in our DFT code, 3 runs (75 to 179 atoms): 39 to 863 s each on 16 vCPUs (AMD EPYC).", "r²SCAN+rVV10 single point of a slab in our DFT code, 3 runs (75 to 179 atoms): 55 to 308 s each on 16 vCPUs (AMD EPYC, Intel Xeon).", "HSE06 band edges of Bi₂Te₃, at listed points and over the zone, in our DFT code (5 atoms): 14 s on 16 vCPUs (AMD EPYC).", "HSE06 band edges of Bi₂Te₃ over the zone, without and with spin–orbit coupling, each started from r²SCAN, in our DFT code (5 atoms): 174 s on 16 vCPUs (Intel Xeon).", "HSE06 band edges of SiGe, at listed points and over the zone, in our DFT code (2 atoms): 6 s on 16 vCPUs (AMD EPYC)."]}